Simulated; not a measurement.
{"formula": "LiAsTe2", "space_group": "Cc", "property": "orbital make-up of the electronic states", "method": {"name": "r²SCAN+rVV10, with Löwdin's projections of the states", "program": "our DFT code", "known_error": "In our tests on 61 crystals, our DFT code and VASP agreed within 0.05 eV on a centre and 1 point on a share nine times in ten, but another choice of orbitals often changes a share by 10 to 60% of itself, and typically moves a centre by 0.1 eV, or by 0.3 for an early metal's d and 0.7 for a metal's p."}, "notes": ["Our DFT code projects the states on free atoms' orbitals, made orthogonal by Löwdin's method, and our own script averages over energy, so counts and shares are approximate.", "A shell's centre is the mean energy of the middle 80% of its filled states, over all its element's atoms, and its marks are the means around their 10% and 90% points. Its count includes its share of the bonds, so a formally empty shell has one too.", "Energies are from the valence-band top, and states are counted down to −17 eV. A shell may have gaps between its marks, so its centre is a mean and needn't be a level. Weight in a distant band can pull a mark far out, and the centre too.", "The shares of the highest filled and the lowest empty state are means over any states that are degenerate with them. Those within 0.3 eV can differ, since a flatter band nearby can outweigh that state.", "The rest of the states lies in shells that aren't named, such as most elements' outer s, or in no orbital, as between the atoms. Most metals' empty p shells aren't projected on, so their neighbours' counts and shares take in part of that weight.", "These states are calculated without spin–orbit coupling, which would split Te 5p.", "The remaining notes are on the crystal's structure and ground state.", "With spin–orbit coupling a gap in r²SCAN+rVV10 is usually too narrow, so it needn't be nearer the real one than the gap without."], "caution": "The crystal's structure or ground state is in some doubt; see the notes after the results.", "values": {"filled_shells": {"As 4s": {"electrons_per_atom": 1.8, "centre_eV": -10.88, "lower_mark_eV": -13.5, "upper_mark_eV": -4.6}, "As 4p": {"electrons_per_atom": 3.1, "centre_eV": -3.75, "lower_mark_eV": -9.0, "upper_mark_eV": -1.5}, "Te 5s": {"electrons_per_atom": 1.8, "centre_eV": -10.63, "lower_mark_eV": -13.0, "upper_mark_eV": -6.9}, "Te 5p": {"electrons_per_atom": 4.4, "centre_eV": -2.19, "lower_mark_eV": -5.2, "upper_mark_eV": -0.4}}, "shares_within_0.3_eV_of_the_valence_band_top_percent": {"Te 5p": 91, "As 4p": 3, "As 4s": 3, "the rest": 2}, "shares_within_0.3_eV_of_the_conduction_band_bottom_percent": {"As 4p": 58, "Te 5p": 29, "Te 5s": 6, "As 4s": 1, "the rest": 6}, "shares_of_the_highest_filled_state_percent": {"Te 5p": 97, "As 4s": 1, "As 4p": 1, "the rest": 2}, "shares_of_the_lowest_empty_state_percent": {"As 4p": 66, "Te 5p": 19, "Te 5s": 8, "the rest": 6}}, "structure": {"cell": {"a": 13.283, "b": 5.883, "c": 5.953, "beta": 112.92}, "sites": [["Li", "4a", 0, 0.232, 0], ["As", "4a", 0.2161, 0.2839, 0.6624], ["Te", "4a", 0.0074, 0.2632, 0.5132], ["Te", "4a", 0.2591, 0.2659, 0.2575]], "relaxed_in": "r²SCAN+rVV10", "starting_structure": "a guess, made by putting other elements into another crystal's structure, and relaxing or resizing it with learned potentials"}, "ground_state": {"method": "r²SCAN+rVV10", "program": "our DFT code", "energy_above_hull_meV_per_atom": 25, "magnetic_order": "none"}, "notes_on_the_results": {"notes": ["The remaining notes are on the crystal's structure and ground state.", "In r²SCAN+rVV10, a gap as narrow as this crystal's is often half the real one, or less."]}, "run_times": {"this_property": ["Our DFT code, r²SCAN+rVV10 single point with density of states (8 atoms, 6×6×6 k-mesh, 1,210-point k-mesh for the density of states): 24 s on 16 vCPUs (AMD EPYC)."]}}